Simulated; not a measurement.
{"formula": "Fr2PdF4", "space_group": "P4/mmm", "property": "relaxed structure and formation energy", "method": {"name": "r²SCAN", "program": "dft", "known_error": "On oxides and halides in our tests, it missed measured formation enthalpies by 0.07 eV per atom and volumes by 1% on average."}, "notes": ["The values with spin–orbit coupling rest on a further run, with no atom moved. All the others leave it out.", "The hull is built from a list of measured and predicted phases of these elements, in the same method. Most of those were relaxed by a learned potential and then loosely by DFT, which in a few left the potential's cell as it was.", "Nearly all the compounds of Fr from which the hull is built are copies of like elements' compounds, so a missing competing phase is likelier than usual.", "Francium has no stable isotope, so this crystal is radioactive.", "In our tests on compounds of Rh, Ir, Pd, Pt or Au with oxygen or a halogen, the gap in r²SCAN was typically 30 to 50% narrower than HSE06's, which may itself be too wide."], "structure": {"cell": {"a": 6.668, "c": 4.125}, "sites": [["Fr", "2e", 0, 0.5, 0.5], ["Pd", "1a", 0, 0, 0], ["F", "4j", 0.2093, 0.2093, 0]], "relaxed_in": "r²SCAN", "before_relaxation": {"source": "a guess, made by putting other elements into another crystal's structure, with its cell estimated from like compounds, by learned potentials and a fit to DFT's volumes", "space_group": "P4/mmm", "cell": {"a": 6.695, "c": 4.042}, "sites": [["Fr", "2e", 0, 0.5, 0.5], ["Pd", "1a", 0, 0, 0], ["F", "4j", 0.2124, 0.2124, 0]]}}, "values": {"formation_energy_eV_per_atom": -2.331, "energy_above_hull_meV_per_atom": 0, "band_gap_eV": 2.39, "gap_is_direct": true, "least_direct_gap_eV": 2.39, "density_g_per_cm3": 5.69, "volume_Å3_per_atom": 26.2, "magnetic_order": "none", "formation_energy_with_spin_orbit_eV_per_atom": -2.332, "band_gap_with_spin_orbit_eV": 2.32, "least_direct_gap_with_spin_orbit_eV": 2.32, "dimensions_of_bonding": 3, "is_polar": false, "nearest_neighbours_Å": {"Pd–F": 1.97, "Fr–F": 3.16}, "neighbours": {"Fr": "8 F at 3.16 Å [distorted FrF₈ cube]", "Pd": "4 F at 1.97 Å [PdF₄ square]", "F": "1 Pd at 1.97 Å and 4 Fr at 3.16 Å"}, "shortest_distances_of_other_pairs_Å": {"Fr–Pd": 3.92}, "lowest_mixture_of_other_formulas": [{"formula": "Fr3PdF5", "space_group": "P4/mbm", "share_of_atoms": 0.514, "formation_energy_eV_per_atom": -2.432, "structure_is_by_analogy": true}, {"formula": "Fr2PdF5", "space_group": "P4/mmm", "share_of_atoms": 0.457, "formation_energy_eV_per_atom": -2.332, "structure_is_by_analogy": true}, {"formula": "Pd", "share_of_atoms": 0.029}], "energy_above_that_mixture_meV_per_atom": -14}, "notes_on_the_results": {"notes": ["DFT reaches this structure both by itself and after a learned potential has taken the relaxation's first steps. No distortion of lower symmetry was looked for, except any that an order of spins or orbitals brings, so the crystal may be unstable against one.", "The formation energy is relative to bcc Fr (a calculated form, as the solid has never been made), fcc Pd (ferromagnetic in r²SCAN, unlike the real metal; the moments lower that metal by about 10 meV per Pd atom) and F₂ molecules.", "Another structure of this formula, one built by analogy with a form of K₂PdF₄, in space group C2/m, lies 12 meV per atom above the crystal.", "The relaxed crystal is itself among the listed phases, one built by analogy with a form of Cs₂PdF₄.", "No moments survive from a start with parallel spins.", "The band gap is direct, at A."]}, "run_times": {"relaxation_and_ground_state": ["The learned potential PET-MAD, first guess at the structure, which DFT may not use (7 atoms): 16 s on 4 vCPUs (AMD EPYC).", "r²SCAN single point, 4 runs (7 atoms): from 5 s (45 k-points) to 28 s (48 k-points, spin-polarised) on 4 vCPUs, summing to 59 s.", "r²SCAN relaxation, 2 runs (7 atoms): 10 s (45 k-points, 4 steps) and 15 s (48 k-points, 6 steps) on 4 vCPUs (AMD EPYC).", "r²SCAN single point with band energies, 2 runs (7 atoms, 48 k-points): 9 s (bands at 53 k-points) and 11 s (bands at 22 k-points) on 4 vCPUs.", "r²SCAN+SOC single point with band energies (7 atoms, 45 k-points, bands at 11 k-points): 63 s on 4 vCPUs (Intel Xeon).", "Together these used 12 vCPU-minutes."]}}